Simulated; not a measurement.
{"formula": "YInPo2", "space_group": "R-3m", "property": "orbital make-up of the electronic states", "method": {"name": "r²SCAN+rVV10, with Löwdin's projections of the states", "program": "our DFT code", "known_error": "In our tests on 61 crystals, our DFT code and VASP agreed within 0.05 eV on a centre and 1 point on a share nine times in ten, but another choice of orbitals often changes a share by 10 to 60% of itself, and typically moves a centre by 0.1 eV, or by 0.3 for an early metal's d and 0.7 for a metal's p."}, "notes": ["Our DFT code projects the states on free atoms' orbitals, made orthogonal by Löwdin's method, and our own script averages over energy, so counts and shares are approximate.", "A shell's centre is the mean energy of the middle 80% of its filled states, over all its element's atoms, and its marks are the means around their 10% and 90% points. Its count includes its share of the bonds, so a formally empty shell has one too.", "Energies are from the Fermi level, and states are counted down to −17 eV. A shell may have gaps between its marks, so its centre is a mean and needn't be a level. Weight in a distant band can pull a mark far out, and the centre too.", "Densities of states are of both spins, and are converged to about 5%, except beside narrow peaks and in dips. Those at the Fermi level are averaged over about 0.1 eV, so beside a steep edge they take in its tail.", "The rest of the states lies in shells that aren't named, such as most elements' outer s, or in no orbital, as between the atoms. Most metals' empty p shells aren't projected on, so their neighbours' counts and shares take in part of that weight.", "The d shell of Y is wide enough to take in part of the neighbours' states, so its weight in the filled states and at the Fermi level can be too high.", "These states are calculated without spin–orbit coupling, which would split In 5p and Po 6p.", "The remaining notes are on the crystal's structure and ground state.", "Nearly all the compounds of Po from which the hull is built are copies of like elements' compounds, so a missing competing phase is likelier than usual."], "caution": "Some of these results are doubtful; see the notes after them.", "values": {"filled_shells": {"Y 4d": {"electrons_per_atom": 1.8, "centre_eV": -3.37, "lower_mark_eV": -9.7, "upper_mark_eV": -1.8}, "In 5s": {"electrons_per_atom": 1.9, "centre_eV": -4.67, "lower_mark_eV": -6.4, "upper_mark_eV": -1.7}, "In 5p": {"electrons_per_atom": 1.1, "centre_eV": -5.1, "lower_mark_eV": -13.8, "upper_mark_eV": -2.8}, "Po 6p": {"electrons_per_atom": 4.5, "centre_eV": -3.42, "lower_mark_eV": -5.4, "upper_mark_eV": -2.0}}, "states_at_the_fermi_level_per_eV_per_atom": 0.016, "mean_states_per_eV_per_atom_in_ranges_from_the_fermi_level": {"−1.5 to 0 eV": 0.066, "−0.3 to 0 eV": 0.006, "0 to 0.3 eV": 0.27, "0 to 1.5 eV": 0.89}, "shares_at_the_fermi_level_percent": {"Y 4d": 80, "Po 6p": 8, "In 5p": 1, "In 5s": 1, "the rest": 10}, "states_at_the_fermi_level_per_eV_per_atom_of_its_element": {"Y 4d": 0.052, "In 5s": 0.001, "In 5p": 0.001, "Po 6p": 0.002}}, "structure": {"cell": {"a": 4.477, "c": 24.45}, "sites": [["Y", "3a", 0, 0, 0], ["In", "3b", 0, 0, 0.5], ["Po", "6c", 0, 0, 0.2579]], "relaxed_in": "r²SCAN+rVV10", "starting_structure": "a guess, made by putting other elements into another crystal's structure, with its cell estimated from like compounds, by learned potentials and a fit to DFT's volumes"}, "ground_state": {"method": "r²SCAN+rVV10", "program": "our DFT code", "energy_above_hull_meV_per_atom": 25, "magnetic_order": "none"}, "notes_on_the_results": {"notes": ["Averaged over about 0.1 eV, the curve that gives the ranges' means has 0.064 at its own Fermi level, so the figures at the Fermi level depend much on how the states are smeared and sampled.", "Within 1.5 eV of the Fermi level the density of states, per eV and atom and averaged over about 0.1 eV, is highest (1.77) at the upper end of that range. Within 1.5 eV of the Fermi level it is lowest (0.006) at −0.15 eV.", "The remaining notes are on the crystal's structure and ground state.", "The ground state's bands, in r²SCAN+rVV10, touch or overlap only slightly, and that functional can close a real gap.", "Spin–orbit coupling takes the ground state's density of states at the Fermi level from 0.02 to 0.13 per eV per atom."]}, "run_times": {"this_property": ["Our DFT code, r²SCAN+rVV10 single point with density of states (4 atoms, 8×8×8 k-mesh, 17×17×17 k-mesh for the density of states): 22 s on 16 vCPUs (Intel Xeon)."]}}